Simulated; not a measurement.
{"property": "local vibrational modes of a defect", "host": "α-quartz SiO₂", "formula": "SiO2", "defect": "C on a site of Si paired with Ge on a site of Si", "symbol": "C_Si–Ge_Si", "charge": "+1", "space_group_of_the_host": "P3_221", "series": ["Local modes of C on a site of Si paired with another defect, in α-quartz SiO₂", "Local modes of C_Si–Ge_Si in α-quartz SiO₂, by charge", "Local modes of C_Si–Ge_Si(+1) across hosts"], "method": "Every value is calculated by DFT, and not measured, in the plane-wave PAW program VASP 6.6.1, and is in the meta-GGA r²SCAN unless it's under another method's name. The cell has 72 sites, on the lattice of r²SCAN in our DFT code, with one mean-value k-point, a cutoff of 500 eV and the PAW files C_GW_new, Ge_d, O_GW_new and Si. Its charge has a uniform background, and its forces no correction for that. Each run began with a rough one in PBEsol, from neutral atoms, whose mismatch in charge can set off a BRMIX warning there. The form and spin that it starts from were the lowest at this charge in HSE06, in a search of many sites, shapes and spins in our DFT code, on an earlier build, in which this charge is stable for some Fermi levels. That leaves out states whose carrier spreads into the host's bands. Such a search misses a lower form in about 4% of cases. r²SCAN relaxed that start, and moved the light atom (C#1) by ±0.02 Å along three axes. The other force constants began as the perfect supercell's in r²SCAN, with guessed springs for new bonds. Those that a local mode needs were then calculated, by further moves along it, until at least 95% of it lay along calculated moves. That analysis is by our own code. To compare methods, the screened hybrid HSE06 and the GGAs PBEsol and RPBE were each set to relax the defect in that cell, and to move it there along the highest of those modes, up to three (only the highest of a degenerate set), allowing for a small change in their shape. All keep that one lattice. Each method's own would change its values. There is no dispersion term, spin–orbit coupling, temperature or zero-point expansion of the lattice.", "lab_check": "For modes of heavier atoms, r²SCAN passed a check against 45 measured lines in semiconductors, with none in an oxide. It found no mode for one. Its harmonic values of the rest were 2.0% off on average and 9% at worst, and its changes between defects in one host were 8% off, with the right sign in 269 of the 270 that were over 3%. HSE06 was about 2% off, and PBEsol and RPBE 3 to 4% too low. Over both H and heavier atoms, 45 isotope shifts were 4.6% off. Most of the measured lines were read in abstracts, reviews and tables, and no mode in a gap of the host's bands was among them.", "known_error": "In 95 defects in oxides, nitrides and other crystals with wide gaps, a cell of about twice this size changed local modes by 0.5% on average and 2.6% at most, but for one that relaxed otherwise. A 2×2×2 k-mesh changed those of about 120 defects by 0.2% on average and 3% at most. Harder PAW files at 950 eV changed 115 defects' modes by 0.5% on average and 7% at most. Moving every atom changed three defects' by at most 0.2%. A mode near a band's edge can count as local in one cell and not in another, and one can be missed if it's weakly localised, above all in a gap, or if it lies mostly on a displaced neighbour. Under 1,000 cm⁻¹ HSE06's values, which come from its forces, are now and then rough. ", "definitions": "A local mode here lies outside the perfect crystal's phonon bands (over 1% above their top, or in a gap and 2.5% clear of them), and has at least 30% of its kinetic energy on the light atoms and their neighbours. The defect's other atoms may have modes of their own, which are given apart, and only where they were calculated and lie over 2% above the bands. The point group is that of the atoms within about 3 Å of the defect, to 0.05 Å. Modes that it makes degenerate are given as one, at their mean, since the cell's shape and its k-points can split them, and can lower the point group too. Wavenumbers are harmonic unless they're called anharmonic, and are for each element's commonest isotope. Whether a mode shows in infrared absorption or Raman scattering isn't calculated. A light atom's force constants and own wavenumbers are with every other atom held, along its three principal axes, and aren't lines of a spectrum. Its quartiles are those of the wavenumbers among which its kinetic energy along that axis is shared once all atoms move. Inside the host's bands these are rough, since they rest mostly on the perfect crystal's force constants, and are no sharp lines. A small v is a vacancy.", "structure_in_r²SCAN": {"shape": "One Ge lies on a 4-fold site of Si, with 4 O at 1.72 to 1.84 Å. One C lies 0.70 Å from a 4-fold site of Si, with 3 O at 1.28 to 1.29 Å. Those two atoms are 2.87 Å apart.", "point_group": "C1", "atoms_Å": {"C#1": "0.000 0.000 0.000", "O#2": "-0.501 -0.827 -0.834", "O#3": "-0.618 1.111 0.175", "O#4": "1.039 -0.238 0.719", "Ge#5": "1.822 -1.780 1.333", "O#6": "1.449 0.878 -1.814"}, "largest_force_left_eV/Å": 0.005}, "electrons_in_r²SCAN": {"net_spin_μB": 1, "moments_in_the_atoms'_spheres_μB": {"O#6": 0.75}, "least_gap_within_one_spin_at_the_k_point_eV": 1.7, "energies_of_other_net_spins_above_it_unrelaxed_eV": {"3 μB": 5.92}}, "top_of_the_host's_phonon_bands_in_r²SCAN": "1226 cm⁻¹, from the force constants of a perfect cell of 144 sites. Those lack the long-range field of the longest longitudinal optical waves, which may lie higher, or in a gap. Without that field a gap among the optical bands can also close, and a mode in it then isn't listed.", "local_modes": [{"r²SCAN_wavenumber_cm⁻¹": 1522, "degeneracy": 1, "lies": "24% above the host's phonon bands", "shares_of_its_kinetic_energy": {"C#1": 0.67, "O#2": 0.21, "O#3": 0.06}, "moves_for_a_longest_of_1": {"C#1": "0.19 0.76 0.62", "O#2": "-0.16 -0.31 -0.33", "O#3": "0.10 -0.24 -0.07", "O#4": "-0.09 -0.02 -0.09"}, "changes_of_bonds_with_those_moves": {"C#1–O#2": 1.45, "C#1–O#3": -0.92, "C#1–O#4": -0.48}, "direction_of_C#1's_move": "52° from the c axis", "isotopes_in_r²SCAN": [{"change": "¹³C in place of ¹²C at C#1", "wavenumber_cm⁻¹": 1482, "shift_cm⁻¹": -39.6}, {"change": "¹⁸O in place of ¹⁶O at O#2", "wavenumber_cm⁻¹": 1506, "shift_cm⁻¹": -15.5}], "by_method_cm⁻¹": {"r²SCAN": 1522, "HSE06": 1567, "PBEsol": 1505, "RPBE": 1466}, "methods'_range_as_%_of_their_mean": 6.7}, {"r²SCAN_wavenumber_cm⁻¹": 1481, "degeneracy": 1, "lies": "21% above the host's phonon bands", "shares_of_its_kinetic_energy": {"C#1": 0.68, "O#4": 0.14, "O#3": 0.13, "O#2": 0.02}, "moves_for_a_longest_of_1": {"C#1": "-0.79 0.51 -0.36", "O#2": "0.08 0.07 0.11", "O#3": "0.19 -0.32 -0.05", "O#4": "0.31 -0.12 0.20"}, "changes_of_bonds_with_those_moves": {"C#1–O#2": -0.36, "C#1–O#3": -1.14, "C#1–O#4": 1.32}, "direction_of_C#1's_move": "69° from the c axis", "isotopes_in_r²SCAN": [{"change": "¹³C in place of ¹²C at C#1", "wavenumber_cm⁻¹": 1443, "shift_cm⁻¹": -38.8}], "by_method_cm⁻¹": {"r²SCAN": 1481, "HSE06": 1533, "PBEsol": 1459, "RPBE": 1424}, "methods'_range_as_%_of_their_mean": 7.4}], "light_atoms_in_r²SCAN": [{"atom": "C#1", "neighbours_Å": {"O#2": 1.276, "O#3": 1.283, "O#4": 1.285}, "principal_axes": [{"axis": "-0.08 -0.82 -0.57", "force_constant_eV/Å²": 75.4, "own_wavenumber_cm⁻¹": 1307, "quartiles_cm⁻¹": [820, 1520, 1520]}, {"axis": "0.80 -0.39 0.45", "force_constant_eV/Å²": 70.8, "own_wavenumber_cm⁻¹": 1267, "quartiles_cm⁻¹": [780, 1480, 1480]}, {"axis": "-0.59 -0.42 0.69", "force_constant_eV/Å²": 18.5, "own_wavenumber_cm⁻¹": 647, "quartiles_cm⁻¹": [670, 700, 700]}]}], "bonds_by_method_Å": {"mean from C#1 to O#2, O#3 and O#4": {"r²SCAN": 1.282, "HSE06": 1.275, "PBEsol": 1.287, "RPBE": 1.295}}, "host_crystal": {"primitive_cell_Å": ["4.9192 0.0000 0.0000", "-2.4596 4.2602 0.0000", "0.0000 0.0000 5.4160"], "supercell_matrices": {"72 sites": [[-1, -2, -1], [1, 2, -1], [2, 0, -1]]}}, "run_times": ["r²SCAN relaxation, force constants and local modes, in VASP, in the small cell (72 atoms): 3,862 s on 16 vCPUs (Intel Xeon).", "HSE06 relaxation and displacements, in VASP, in the small cell, begun again by direct minimisation as density mixing had failed (72 atoms): 8,692 s on 32 vCPUs (AMD EPYC).", "PBEsol relaxation and displacements, in VASP, in the small cell (72 atoms): 1,612 s on 16 vCPUs (AMD EPYC).", "RPBE relaxation and displacements, in VASP, in the small cell (72 atoms): 1,277 s on 16 vCPUs (AMD EPYC).", "r²SCAN single point at another spin, in VASP, in the small cell (72 atoms): 212 s on 16 vCPUs (AMD EPYC)."]}